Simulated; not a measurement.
{"property": "wetting of a surface by a metal: the energies of its first pseudomorphic layers", "metal": "Pb", "substrate": "W(100)", "series": ["Whole layers on W(100), by the metal", "Whole layers of Pb, by the substrate"], "slab": "The slab was cut from the bulk crystal, and its lowest 2 atoms are held. Its cell has 10 atoms.", "method": "Plane-wave PAW DFT, with a dipole correction, a 15×15 k-mesh and 0.15 eV of Gaussian smearing, from which the energies are extrapolated to none. r²SCAN+rVV10 (cutoff 450 eV) chose the structures. PBEsol (420 eV), rev-vdW-DF2 (420 eV) and RPBE (420 eV) relaxed those again wherever they give a value, with no wider search. Each of these has its own lattice constant. In the DFT code each final energy had a search for lower electronic states with collinear spins, which doesn't try every magnetic order. There is no spin–orbit, zero-point or thermal term, and no vibrations were calculated. The free atom is in each method's lowest state, which needn't be the real atom's.", "search": "Each layer has one atom in the face's smallest cell. It was relaxed from each deep hollow of the best stack so far. Each method then relaxed the best again from a shifted start with no symmetry, while the other places may be saddles. The buried layer began as the first, with its atom and the substrate's top one swapped. The face's smallest cell allows nothing with a longer period, such as a slightly denser or looser layer, a dislocation, a ripple, or an alloy or antiferromagnetic order within a layer, any of which could lie lower. The clean face is unreconstructed too, which favours wetting where the real one reconstructs.", "definitions": "A layer's energy is the best stack's with it less the best without it, for each atom, over the unstrained bulk metal. If the first is negative, a whole layer is lower than large islands on this bare surface, so the metal wets it in equilibrium. If it's positive, this pseudomorphic layer alone doesn't wet.", "known_errors": "This method missed our own mark against measurements. In r²SCAN+rVV10 the first layer's sign gave the observed growth in 29 of 35 pairs, and wrongly said 'wets' in 1 and 'does not wet' in 5, while guessing that metals alone are wetted gets 29. Most of the latter misses are cobalt's. Real growth needn't be in equilibrium, and no nitride or carbide was among those pairs. On twelve of their own faces, metals' layers, which should be zero, were within 0.04 eV of it (about 1% of their cohesive energies). The smallest cell can hold a layer that isn't stable. Growing a stack layer by layer can miss a lower one. ", "doubts": ["Some of these results are doubtful; see the notes after them."], "layers'_energies_over_the_bulk_metal_eV": {"layer 1": {"r²SCAN+rVV10": -1.46, "PBEsol": -1.34, "rev-vdW-DF2": -1.24, "RPBE": -1.17}, "layer 2": {"r²SCAN+rVV10": -0.02, "PBEsol": 0.08, "rev-vdW-DF2": 0.11, "RPBE": 0.16}, "layer 3": {"r²SCAN+rVV10": 0.2, "PBEsol": 0.16, "rev-vdW-DF2": 0.16, "RPBE": 0.17}}, "agreement_on_the_sign": {"layer 1": "all 4 methods agree", "layer 2": "too close to tell, as a value is within 0.04 eV of zero", "layer 3": "all 4 methods agree"}, "first_layer's_change_of_the_surface_energy_J_per_m2": {"r²SCAN+rVV10": -2.34, "PBEsol": -2.16, "rev-vdW-DF2": -1.98, "RPBE": -1.83}, "first_layer's_binding_against_free_atoms_eV": {"r²SCAN+rVV10": 4.56, "PBEsol": 4.69, "rev-vdW-DF2": 4.39, "RPBE": 3.67}, "first_layer_buried_under_the_substrate's_top_layer_over_lying_on_it_eV": {"r²SCAN+rVV10": 4.65, "PBEsol": 4.48, "rev-vdW-DF2": 4.38, "RPBE": 4.37}, "free_atom's_unpaired_electrons": {"r²SCAN+rVV10": 2.0, "PBEsol": 2.0, "rev-vdW-DF2": 2.0, "RPBE": 2.0}, "bulk_metal_cohesive_energy_eV": {"r²SCAN+rVV10": 3.1, "PBEsol": 3.35, "rev-vdW-DF2": 3.15, "RPBE": 2.5}, "in_r²SCAN+rVV10": {"surface_cell_ang": [[3.162, 0.0], [0.0, 3.162]], "bulk_metal": "fcc, with a = 4.953 Å", "principal_strains_of_the_layers_percent": {"against its own fcc (100)": [-9.7, -9.7]}, "clean_slab": {"work_function_eV": 4.2}, "with 1 layer": {"neighbours_beneath_from_the_first_layer_up": ["4 W at 3.13 Å and 1 W at 3.65 Å, and straight above W at a depth of 3.65 Å"], "bader_charges_from_the_first_layer_up_e": [-0.02], "Hirshfeld_moments_from_the_first_layer_up_muB": [0.0], "work_function_eV": 4.63, "atoms_ang": ["W 0.000 0.000 2.000", "W 1.581 1.581 3.581", "W 0.000 0.000 5.152", "W 1.581 1.581 6.736", "W 0.000 0.000 8.311", "W 1.581 1.581 9.893", "W 0.000 0.000 11.473", "W 1.581 1.581 13.041", "W 0.000 0.000 14.643", "W 1.581 1.581 16.101", "Pb 3.162 3.162 18.289"]}, "with 2 layers": {"neighbours_beneath_from_the_first_layer_up": ["4 W at 3.02 Å and 1 W at 3.50 Å, and straight above W at a depth of 3.50 Å", "1 Pb at 3.07 Å, and straight above Pb at a depth of 3.07 Å"], "bader_charges_from_the_first_layer_up_e": [-0.13, 0.05], "Hirshfeld_moments_from_the_first_layer_up_muB": [0.0, 0.0], "work_function_eV": 3.63, "atoms_ang": ["W 0.000 0.000 2.000", "W 1.581 1.581 3.581", "W 0.000 0.000 5.154", "W 1.581 1.581 6.735", "W 0.000 0.000 8.313", "W 1.581 1.581 9.894", "W 0.000 0.000 11.482", "W 1.581 1.581 13.036", "W 0.001 0.001 14.646", "W 1.582 1.582 16.118", "Pb 3.162 3.162 18.143", "Pb 6.325 6.324 21.216"]}, "with 3 layers": {"neighbours_beneath_from_the_first_layer_up": ["1 W at 3.06 Å, 2 W at 3.07 Å, 1 W at 3.09 Å and 1 W at 3.58 Å, and straight above W at a depth of 3.58 Å", "1 Pb at 3.35 Å", "1 Pb at 3.28 Å, 1 Pb at 3.60 Å and 1 Pb at 3.61 Å"], "top_layer's_other_places_over_this_one_eV": {"4 Pb at 3.47 Å, and straight above Pb at a depth of 5.75 Å": 0.02}, "bader_charges_from_the_first_layer_up_e": [-0.12, 0.07, -0.01], "Hirshfeld_moments_from_the_first_layer_up_muB": [0.0, 0.0, 0.0], "work_function_eV": 3.92, "atoms_ang": ["W 0.000 0.000 2.000", "W 1.581 1.581 3.581", "W 0.000 0.000 5.153", "W 1.581 1.581 6.735", "W 0.000 0.000 8.311", "W 1.581 1.581 9.894", "W 0.000 0.000 11.476", "W 1.582 1.582 13.037", "W 0.001 0.001 14.641", "W 1.582 1.583 16.106", "Pb 3.180 3.181 18.216", "Pb 5.501 5.500 21.349", "Pb 6.726 6.723 24.130"]}, "with the buried layer": {"top_atoms_ang": ["W 1.572 1.582 13.059", "W -0.024 0.002 14.538", "Pb 2.087 1.584 16.751", "W 3.925 3.166 18.791"]}}, "notes_on_the_results": {"doubts": ["The program questioned the state or energy of the free atom in PBEsol (fractionally_occupied_shell) and the free atom in rev-vdW-DF2 (fractionally_occupied_shell).", "The clean slab is magnetic in r²SCAN+rVV10, which may be an artefact, and the energies there include whatever of that magnetism the metal quenches.", "With the stack of 3, a layer moved from r²SCAN+rVV10's structure by 1.0 Å in PBEsol, 0.8 Å in rev-vdW-DF2 and 0.5 Å in RPBE, so that energy is of another structure, which also affects any that is counted from it.", "With the buried layer, a layer moved from r²SCAN+rVV10's structure by 1.1 Å in rev-vdW-DF2 and 1.1 Å in RPBE, so that energy is of another structure, which also affects any that is counted from it."]}, "run_times": ["r²SCAN+rVV10 relaxation of a bulk metal in the DFT code, 2 runs (1 atoms): 9 s each on 8 vCPUs (AMD EPYC).", "r²SCAN+rVV10 relaxation of a clean slab (10 atoms): 188 s on 16 vCPUs (AMD EPYC).", "r²SCAN+rVV10 relaxation of whole layers, with the search for lower states, in the DFT code, 15 runs (11 to 13 atoms): 208 to 1,886 s each on 8 vCPUs (AMD EPYC, Intel Xeon).", "r²SCAN+rVV10 relaxation of whole layers from a shifted start, with no symmetry, in the DFT code, 8 runs (11 to 13 atoms): 153 to 667 s each on 8 vCPUs (AMD EPYC).", "PBEsol relaxation of a bulk metal in the DFT code, 2 runs (1 atoms): 6 to 8 s each on 8 vCPUs (AMD EPYC).", "PBEsol relaxation of a clean slab (10 atoms): 10 s on 16 vCPUs (AMD EPYC).", "PBEsol relaxation of whole layers, with the search for lower states, in the DFT code, 4 runs (11 to 13 atoms): 108 to 348 s each on 8 vCPUs (AMD EPYC).", "PBEsol relaxation of whole layers from a shifted start, with no symmetry, in the DFT code, 4 runs (11 to 13 atoms): 65 to 171 s each on 8 vCPUs (AMD EPYC).", "rev-vdW-DF2 relaxation of a bulk metal in the DFT code, 2 runs (1 atoms): 8 to 12 s each on 8 vCPUs (AMD EPYC).", "rev-vdW-DF2 relaxation of a clean slab (10 atoms): 11 s on 16 vCPUs (AMD EPYC).", "rev-vdW-DF2 relaxation of whole layers, with the search for lower states, in the DFT code, 4 runs (11 to 13 atoms): 83 to 501 s each on 8 vCPUs (AMD EPYC).", "rev-vdW-DF2 relaxation of whole layers from a shifted start, with no symmetry, in the DFT code, 4 runs (11 to 13 atoms): 68 to 113 s each on 8 vCPUs (AMD EPYC).", "RPBE relaxation of a bulk metal in the DFT code, 2 runs (1 atoms): 7 s each on 8 vCPUs (AMD EPYC).", "RPBE relaxation of a clean slab (10 atoms): 12 s on 16 vCPUs (AMD EPYC).", "RPBE relaxation of whole layers, with the search for lower states, in the DFT code, 4 runs (11 to 13 atoms): 151 to 829 s each on 8 vCPUs (AMD EPYC).", "RPBE relaxation of whole layers from a shifted start, with no symmetry, in the DFT code, 4 runs (11 to 13 atoms): 64 to 143 s each on 8 vCPUs (AMD EPYC).", "r²SCAN+rVV10 single point of a clean slab, with the search for lower states, in the DFT code (10 atoms): 193 s on 16 vCPUs (AMD EPYC).", "r²SCAN+rVV10 states of a free atom in the DFT code (1 atoms): 122 s on 8 vCPUs (AMD EPYC).", "PBEsol single point of a clean slab, with the search for lower states, in the DFT code (10 atoms): 49 s on 16 vCPUs (AMD EPYC).", "PBEsol states of a free atom in the DFT code (1 atoms): 67 s on 8 vCPUs (AMD EPYC).", "rev-vdW-DF2 single point of a clean slab, with the search for lower states, in the DFT code (10 atoms): 43 s on 16 vCPUs (AMD EPYC).", "rev-vdW-DF2 states of a free atom in the DFT code (1 atoms): 44 s on 8 vCPUs (AMD EPYC).", "RPBE single point of a clean slab, with the search for lower states, in the DFT code (10 atoms): 49 s on 16 vCPUs (AMD EPYC).", "RPBE states of a free atom in the DFT code (1 atoms): 34 s on 8 vCPUs (AMD EPYC)."]}